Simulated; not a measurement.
{"title": "Ordered monolayers of R–C≡CH (R = butyl) on Si(100)-(2×1), with one H on each dimer atom", "method": "Plane-wave PAW DFT in VASP 6.6.1, at 0 K with no vibrations. rev-vdW-DF2 relaxed the structures, and r²SCAN+rVV10, optB88-vdW and BEEF-vdW are single points on those. The three vdW-DFs use VASP's recommended PAW datasets at 500 eV, and r²SCAN+rVV10 harder ones at 600 eV. The single points have real-space projectors, a dipole correction and on a metal a finer mesh of k-points than the relaxations. Smearing is Gaussian, of 0.15 eV on a metal and otherwise 0.03, and energies are extrapolated to none. At each density, rigid molecules with extended chains were packed from random starts, the learned potential PET-MAD-S with D3 relaxed and varied the best of those, and DFT relaxed the lowest few. The free molecule is the lowest of up to four conformers, with its chain extended.", "known_errors": "This kind of calculation missed our marks against measured monolayers, each of which was compared at its measured density, or else at the one with the lowest energy per molecule. For 33 layers the change of work function was off by 0.5 to 0.6 eV (69 to 87%, by the functional), mostly too negative, which is about as poor as guessing one value. Only 8 of those were measured from a clean face, and there rev-vdW-DF2 was off by 0.4 eV (56%). The tilts of 22 were off by 23° (109%), mostly too large. The thicknesses of 13 were off by 18%, and the densities of 18 by 19%, both mostly too small. The energies are unchecked. A second, harder search of 55 random layers found a packing over 0.1 eV lower for 3 of them, by up to 0.3 eV (16%). It moved their changes of work function, which depend strongly on the packing, by about 0.14 eV (12%) on average, and by up to 1.6 eV. Finer k-points moved 16 layers' energies by at most 0.02 eV (0.3% on average). The layer is a perfect crystal with at most three molecules in its cell, on a flat face. So small a cell can space the heads unevenly, which overstates a layer's crowding. A real layer has disordered chains, domains and pinholes, and may rebuild the face, as thiolates do on Cu, Ag and Au by binding adatoms. The search started from the stated form of the head, with acidic protons free to move, so another form may be lower. No barrier to forming the layer, or to its falling apart, was calculated. The energies leave out the entropy that a gas loses on binding, and any solvent, so they don't by themselves say which density forms. ", "face": {"name": "Si(100)-(2×1), with one H on each dimer atom", "made": "The slab was cut from the bulk crystal, with 7 atomic layers and an H-capped back. The lowest 2 layers and their H are held. It keeps the lattice constants of r²SCAN+rVV10, and was relaxed again in each layer's own cell.", "caveat": "This is the flat monohydride, whereas a wafer that was last cleaned in HF is rougher and richer in H."}, "molecule": {"formula": "C₆H₁₀", "smiles": "C#CCCCC", "R": "butyl"}, "equation": "Si–H* + R–C≡CH → Si–CH=CHR*", "notation": "* marks what is on the face, and a negative energy is downhill from the clean face and the gas. A tilt is from the face's normal, and the thickness runs from the clean face's highest atom to each molecule's highest, both other than H, and is averaged over the cell's molecules. The change of work function is that of the vacuum level over the face, against that under the slab. It leaves out band bending.", "layers": [{"molecules_per_nm²": 3.38, "area_per_molecule_Å²": 29.5, "molecules_in_the_cell": 2, "k_points": "2×2", "energy_of_the_equation_per_molecule_eV": {"rev-vdW-DF2": -2.31, "r²SCAN+rVV10": -2.39, "optB88-vdW": -2.43, "BEEF-vdW": -2.09}, "energy_per_area_in_rev-vdW-DF2_eV_per_nm²": -7.8, "change_of_work_function_eV": {"rev-vdW-DF2": -0.89, "r²SCAN+rVV10": -0.91, "optB88-vdW": -0.88, "BEEF-vdW": -0.89}, "tilt_of_each_tail_degrees": [64, 70], "thickness_Å": 5.2, "gauche_bonds_within_the_cell's_tails": 0, "each_molecule's_bonds_to_the_face_Å": ["C–Si 1.87", "C–Si 1.87"], "packings_relaxed_with_the_potential": 80, "DFT's_other_packings_above_it_eV_per_molecule": [0.0, 0.02]}], "structure_of_one_layer": {"molecules_per_nm²": 3.38, "cell_Å": [[5.436, -5.436, 0.0], [5.436, 5.436, 0.0], [0.0, 0.0, 36.0]], "atoms_Å": ["Si -0.00 -0.00 1.93 held", "H 4.63 4.63 1.01 held", "H 0.81 0.81 1.01 held", "Si 5.44 0.00 1.93 held", "H 4.63 -0.80 1.00 held", "H 6.24 0.80 1.00 held", "Si 4.08 1.36 3.29 held", "Si 4.08 -4.08 3.29 held", "Si 2.74 -0.02 4.66", "Si 8.13 0.02 4.66", "Si 6.80 1.36 6.11", "Si 1.35 1.36 5.95", "Si 5.43 0.01 7.52", "Si 0.00 -0.01 7.29", "Si 4.16 -4.15 8.80", "Si 3.99 1.45 8.76", "Si 8.66 -0.50 10.03", "H 8.24 -0.11 11.43", "Si 2.24 0.49 10.04", "Si 2.72 2.72 1.93 held", "H 1.91 1.91 1.01 held", "H 3.52 3.52 1.01 held", "Si 2.72 -2.72 1.93 held", "H 7.35 1.91 1.00 held", "H 3.52 -1.91 1.00 held", "Si 1.36 -1.36 3.29 held", "Si 6.79 -1.36 3.29 held", "Si 5.46 2.69 4.66", "Si 5.41 -2.70 4.66", "Si 4.08 -1.36 6.12", "Si 4.08 4.08 5.94", "Si 2.72 -2.72 7.53", "Si 2.71 2.73 7.26", "Si 6.88 -1.42 8.77", "Si 6.72 4.14 8.80", "Si 5.98 -3.23 10.00", "H 5.62 -2.81 11.39", "Si 4.92 3.21 10.04", "C 2.67 0.02 11.81", "C 2.75 -1.25 12.25", "C 3.03 -1.68 13.66", "C 4.09 -2.79 13.73", "C 4.30 -3.40 15.11", "C 5.35 -4.51 15.09", "H 2.83 0.83 12.52", "H 2.58 -2.08 11.54", "H 3.32 -0.82 14.28", "H 2.09 -2.08 14.09", "H 3.82 -3.59 13.02", "H 5.05 -2.38 13.36", "H 4.60 -2.61 15.83", "H 3.34 -3.80 15.48", "H 6.34 -4.12 14.78", "H 5.47 -4.98 16.08", "H 5.08 -5.30 14.37", "C 5.35 2.47 11.70", "C 4.79 2.73 12.89", "C 5.06 1.97 14.16", "C 6.02 0.79 14.03", "C 6.26 0.05 15.35", "C 7.29 -1.07 15.20", "H 6.08 1.64 11.64", "H 4.06 3.54 12.97", "H 5.44 2.68 14.93", "H 4.09 1.62 14.57", "H 5.62 0.08 13.28", "H 6.99 1.14 13.64", "H 6.60 0.77 16.12", "H 5.30 -0.36 15.72", "H 8.27 -0.66 14.92", "H 7.41 -1.64 16.14", "H 6.99 -1.78 14.41"]}, "run_times": ["rev-vdW-DF2 relaxation of a molecule in VASP, with the learned potential PET-MAD-S choosing the steps (16 atoms): 193 s on 32 vCPUs (AMD EPYC).", "single points of a molecule in VASP, in rev-vdW-DF2, optB88-vdW, BEEF-vdW (16 atoms): 269 s on 32 vCPUs (AMD EPYC).", "single points of a molecule in VASP, in r²SCAN+rVV10 (16 atoms): 218 s on 32 vCPUs (AMD EPYC).", "search over packings with the learned potential PET-MAD-S and D3 (72 atoms): 317 s on 32 vCPUs (Intel Xeon).", "rev-vdW-DF2 relaxation in VASP, with the learned potential PET-MAD-S choosing the steps, 3 runs (72 atoms): 415 to 625 s each on 32 vCPUs (AMD EPYC, Intel Xeon).", "rev-vdW-DF2 relaxation in VASP, with the learned potential PET-MAD-S choosing the steps, 3 runs (40 atoms): 324 to 793 s each on 16 vCPUs (AMD EPYC, Intel Xeon).", "single points in VASP, in rev-vdW-DF2, optB88-vdW, BEEF-vdW (72 atoms): 463 s on 32 vCPUs (AMD EPYC).", "single points in VASP, in r²SCAN+rVV10, 2 runs (40 to 72 atoms): 353 to 374 s each on 32 vCPUs (AMD EPYC).", "single points in VASP, in rev-vdW-DF2, with spin (72 atoms): 267 s on 32 vCPUs (Intel Xeon).", "single points in VASP, in rev-vdW-DF2, optB88-vdW, BEEF-vdW (40 atoms): 657 s on 16 vCPUs (AMD EPYC)."]}